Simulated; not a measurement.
{"series": "Adsorption of the hydrides of Si, P, S and Cl on hydroxylated bixbyite Y₂O₃(111), with 3.1 bridging OH per nm²", "what_changes": "the element", "about": "These values are gathered from the members' own records, and the series may have further members that aren't given here. A pair of members is compared in the methods that have both. The methods disagree on it if two put it in opposite orders, each by more than any stated margin, and it's otherwise too close to tell if one is within that margin. Signs are counted likewise. A percentage is null where the mean size is within the margin. Agreement between methods doesn't show that they're right.", "quantities": [{"quantity": "adsorption energy, in eV", "methods_and_checks": ["Plane-wave PAW DFT, with one adsorbate in a periodic slab's cell. A learned potential proposed the poses, r²SCAN+rVV10 relaxed the best, and the other functionals took its lowest structure, which they relaxed again on metals and left as it was elsewhere, so another form may be lower in them. Each value is for the lowest structure found in which the adsorbate stays whole, counted from the clean slab and the free adsorbate, and is negative for binding. A member that reacted in every start, or in effect in its lowest structure, is missing. Reactions weren't searched for and no barrier was calculated, so a member with no remark on a lower product may be only metastable too. Members can also differ in their cell, as each one's coverage shows, and unlike surfaces in their slab's thickness and in how fully they're ended."], "members": [{"member": "SiH4", "note": "0.5 per nm²; Si bonded to the surface's O at 1.78 Å; its class is unchecked against measurements", "r²SCAN+rVV10": -0.89, "rev-vdW-DF2": -0.64, "RPBE-D3": -0.49, "HSE06-D3": -1.04, "ωB97M-V": -0.88}, {"member": "PH3", "note": "0.5 per nm²; P bonded to the surface's Y at 3.17 Å; its class is unchecked against measurements", "r²SCAN+rVV10": -0.48, "rev-vdW-DF2": -0.4, "RPBE-D3": -0.43, "HSE06-D3": -0.57, "ωB97M-V": -0.48}, {"member": "H2S", "note": "0.5 per nm²; S bonded to the surface's Y at 3.13 Å, hydrogen-bonded; the search also met a lower product of a reaction, at -2.05 eV in r²SCAN+rVV10; its class is unchecked against measurements; its own record has a doubt. ", "r²SCAN+rVV10": -0.51, "rev-vdW-DF2": -0.44, "RPBE-D3": -0.45, "HSE06-D3": -0.58, "ωB97M-V": -0.49}, {"member": "HCl", "note": "0.5 per nm²; Cl partly bonded to the surface's Y at 3.40 Å; the search also met a lower product of a reaction, at -2.88 eV in r²SCAN+rVV10; its class is unchecked against measurements", "r²SCAN+rVV10": -0.32, "rev-vdW-DF2": -0.24, "RPBE-D3": -0.16, "HSE06-D3": -0.32, "ωB97M-V": -0.31}], "agreement": {"margin": 0.05, "all methods": {"on_each_member's_sign": {"agree": 4, "disagree": 0}, "on_each_pair's_order": {"agree": 4, "disagree": 0, "too_close_to_tell": 2}}, "rev-vdW-DF2 against r²SCAN+rVV10": {"on_each_member's_sign": {"agree": 4, "disagree": 0}, "on_each_pair's_order": {"agree": 5, "disagree": 0, "too_close_to_tell": 1}, "mean_difference": 0.12, "mean_absolute_difference_as_percent_of_the_mean_size": 21.8, "mean_absolute_difference_in_changes_between_members_as_percent_of_their_mean_size": 31.0}, "RPBE-D3 against r²SCAN+rVV10": {"on_each_member's_sign": {"agree": 4, "disagree": 0}, "on_each_pair's_order": {"agree": 4, "disagree": 0, "too_close_to_tell": 2}, "mean_difference": 0.168, "mean_absolute_difference_as_percent_of_the_mean_size": 30.5, "mean_absolute_difference_in_changes_between_members_as_percent_of_their_mean_size": 66.1}, "HSE06-D3 against r²SCAN+rVV10": {"on_each_member's_sign": {"agree": 4, "disagree": 0}, "on_each_pair's_order": {"agree": 5, "disagree": 0, "too_close_to_tell": 1}, "mean_difference": -0.0775, "mean_absolute_difference_as_percent_of_the_mean_size": 14.1, "mean_absolute_difference_in_changes_between_members_as_percent_of_their_mean_size": 27.0}, "ωB97M-V against r²SCAN+rVV10": {"on_each_member's_sign": {"agree": 4, "disagree": 0}, "on_each_pair's_order": {"agree": 5, "disagree": 0, "too_close_to_tell": 1}, "mean_difference": 0.01, "mean_absolute_difference_as_percent_of_the_mean_size": 1.8, "mean_absolute_difference_in_changes_between_members_as_percent_of_their_mean_size": 3.4}}}]}